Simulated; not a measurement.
{"material": "Cmcm ZrGe₂(010) on Pnma SrTa₂O₆(001)", "family": "metals on semiconductors and insulators", "design": {"substrate": "SrTa2O6", "film": "ZrGe2", "fit": 1}, "method": "One abrupt interface between two stoichiometric slabs in vacuum, at 0 K, with the film strained to the substrate. Indices are on the axes of each space group's standard setting. Each crystal was relaxed beforehand in r²SCAN+rVV10 in VASP. The learned potential PET-MAD ranked its faces and endings, and with D3 chose the arrangement, and but for magnetic metals and some other magnets set the film's thinning and inner displacements and each slab's far face, which DFT holds as they are. r²SCAN+rVV10 in our DFT code (PAW, 480 eV, dipole correction) relaxed up to 6 Å on each side of the interface, and the same atoms of each slab alone, for up to three pairs of endings. The values are those of the pair with the highest work of separation less the cost of its two cuts, which is the potential's less what the bare slabs gain in DFT. Band edges are those of the unstrained bulk crystals in HSE06, plus any spin–orbit shift from r²SCAN in VASP, lined up by the atoms' potentials in each slab's middle, and followed to the interface along any field there.", "check_against_measurements": {"summary": "The barriers were compared with published measurements on 249 pairs, whatever face was measured and with a pair's two barriers related by its measured gap, and were 0.45 eV off for electrons and 0.53 for holes (root mean square), with the largest misses on wide gaps. Their differences between two substrates under one metal beat predicting none, though for electrons only narrowly without the gaps of over 5 eV, but those between two metals on one substrate didn't: they were 0.44 eV off against 0.38, though 70% of those measured at 0.2 eV or more had the right sign. The works were compared with those of 62 pairs, mostly from liquid drops on ceramics or glass and then raised by 28% (the median by which the solid metals' calculated surface energies exceed their liquids' measured surface tensions), and were 0.76 J/m² too high on average, most of all on nitrides, SiC and diamond, and their differences were worse than predicting none (1.04 against 0.54 J/m²). The dipole is unchecked. Where two metals' barriers were calculated to differ by 0.65 eV or more, the measured difference was typically a third of that, so a ranking of metals is the calculation's, and may not hold in real contacts. The 25 electron barriers that were calculated at 0.6 eV or less, with 1.5 eV or more for holes, were 0.5 eV too low on average. About a fifth of the library was added after this comparison: most of its magnets, ordered alloys and semimetals, every crystal of over 24 atoms, and those with Pr, Nd or a noble gas. Eleven electron barriers with those metals, seven of them Cr's, were then 0.77 eV off, or 0.43 without Cr on BN, which was 2.2 eV too low. Three more were stopped unfinished.", "properties": {"electron barrier": {"bar": "missed, with an error in a change of substrate of 0.63 eV, against a bar of 0.40 and 1.31 for predicting no change", "least_change_taken_as_resolved": "0.65 eV"}, "hole barrier": {"bar": "missed, with an error in a change of substrate of 0.80 eV, against a bar of 0.40 and 1.71 for predicting no change", "least_change_taken_as_resolved": "0.8 eV"}}, "failed": {"a barrier's change between two metals on one substrate": "an error of 0.44 eV, against a bar of 0.40 and 0.38 for predicting no change", "work of separation": "an error in a change of 1.04 J/m², against a bar of 0.45 and 0.54 for predicting no change"}}, "known_limit": "Against measurements of liquid metals on crystals with a gap, this method's works of separation did worse than predicting no change. They are those of ideal, clean faces, and can be many times the measured ones, above all on diamond, SiC and nitrides.", "warnings": ["Only those faces of SrTa₂O₆ that have small cells were tried, so it may have one of lower energy.", "Nothing tests how far the two crystals would react in time, or whether this interface could be grown. Other faces, endings or oxygen contents can give very different values."], "caution": "Some of these results are doubtful; see the notes after them.", "substrate": {"formula": "SrTa2O6", "space_group": "Pnma", "lattice_lengths_A": [11.004, 7.622, 5.608], "face": "(001)", "cells_in_the_ending": 1, "outer_planes_before_relaxing": "O₂, O₃ at 0.4 Å, SrTa₂O at 1.0 Å, SrTa₂O at 1.4 Å", "on_the_relaxed_bare_face": "each element's outermost atom lies at a depth of 0.0 Å for O, 1.0 Å for Ta and 1.1 Å for Sr", "hse06_gap_eV": 4.8, "r2scan_rvv10_gap_without_spin_orbit_coupling_eV": 3.81, "spin_orbit_coupling_included": true, "bare_ionisation_energy_eV": 7.7, "bare_electron_affinity_eV": 2.9}, "film": {"formula": "ZrGe2", "space_group": "Cmcm", "lattice_lengths_A": [3.81, 15.131, 3.762], "face": "(010)", "cells_in_the_ending": 1, "outer_planes_before_relaxing": "Zr, Ge at 0.7 Å, Ge at 2.5 Å", "on_the_relaxed_bare_face": "each element's outermost atom lies at a depth of 0.0 Å for Ge and 0.1 Å for Zr", "note": "The lattice lengths are the unstrained crystal's, and the bare levels the strained film's.", "bare_work_function_eV": 3.71}, "fit": "6 cells of ZrGe₂(010) on 1 of SrTa₂O₆(001), with [100] along [010], in 83.9 Å² and 198 atoms; the film is strained by +0.0% and −2.5% in the plane and +1.1% along its normal", "values": {"electron_barrier_eV": 0.25, "hole_barrier_eV": 4.55, "work_of_separation_J_per_m2": 1.61, "shortest_distance_across_A": 2.11, "interface_dipole_eV": 0.55}, "standard_errors": {"electron_barrier_eV": 0.2, "hole_barrier_eV": 0.2, "interface_dipole_eV": 0.2}, "definitions": {"electron_barrier_eV": "The substrate's conduction edge less the Fermi level.", "hole_barrier_eV": "The Fermi level less the substrate's valence edge.", "work_of_separation_J_per_m2": "The energy to part the interface into two relaxed slabs, with the film still strained.", "shortest_distance_across_A": "The shortest distance between an atom of the substrate and one of the film.", "interface_dipole_eV": "How far joining raises the film's levels against the substrate's, from where a common vacuum level puts them.", "standard_errors": "Rough allowances for tied endings, a field in a slab, charge in r²SCAN's bands or a semimetal's gap on the k-mesh. They aren't statistical, and leave out the method's own error."}, "search": ["the learned potential PET-MAD, with D3's dispersion, relaxed 30 placings of 3 pairs of endings, and has a work of separation of 1.36 J/m² for this one", "SrTa₂O₆ ends, before relaxing and in one cell of its face, in O₂, O₃ at 0.4 Å, SrTa₂O at 1.0 Å, SrTa₂O at 1.4 Å", "ZrGe₂ ends, before relaxing and in one cell of its face, in Zr, Ge at 0.7 Å, Ge at 2.5 Å"], "other_endings": ["in the same DFT with ZrGe₂ ending in Ge, Zr at 0.7 Å, Ge₂ at 2.9 Å, which ranks 0.48 J/m² behind: electron barrier 0.60 eV, hole barrier 4.21 eV, dipole +0.89 eV and work of separation 1.06 J/m², with a bare work function of 4.38 eV for ZrGe₂ and Ge–O nearest across (its joined cell's furthest atom, of O, moved 0.56 Å)", "in the same DFT with ZrGe₂ ending in Ge₂, Zr at 2.2 Å, Ge at 2.9 Å, which ranks 0.75 J/m² behind: electron barrier 1.22 eV, hole barrier 3.59 eV, dipole +1.18 eV and work of separation 0.87 J/m², with a bare work function of 5.29 eV for ZrGe₂ and Ge–O nearest across (its joined cell's furthest atom, of Sr, moved 1.40 Å; less sure, for a rearranged joined cell)"], "bonding": "shortest distance across 2.11 Å (Zr–O, the film's atom first); contacts within 1.17 times their covalent radii and 0.7 Å of both atoms' shortest: Zr–O 4.8 per nm² at 2.11–2.13 Å, Ge–Ta 2.4 per nm² at 2.97–3.00 Å, Ge–Sr 1.2 per nm² at 3.04 Å", "structure": {"cell_A": [[7.622, 0.0, 0.0], [0.0, 11.004, 0.0], [0.0, 0.0, 48.0]], "symbols": "O O O O O Sr Ta Ta O O Ta Ta Sr O O O O O O O O O O Sr Ta Ta O O Ta Ta Sr O O O O O O O O O O Sr Ta Ta O O Ta Ta Sr O O O O O O O O O O Sr Ta Ta O O Ta Ta Sr O O O O O O O O O O Sr Ta Ta O O Ta Ta Sr O O O O O O O O O O Sr Ta Ta O O Ta Ta Sr O O O O O O O O O O Sr Ta Ta O O Ta Ta Sr O O O O O Ge Ge Zr Ge Ge Zr Ge Ge Zr Ge Ge Zr Ge Ge Zr Ge Ge Zr Ge Ge Zr Ge Ge Zr Ge Ge Zr Ge Ge Zr Ge Ge Zr Ge Ge Zr Ge Ge Zr Ge Ge Zr Ge Ge Zr Ge Ge Zr Ge Ge Zr Ge Ge Zr Ge Ge Zr Ge Ge Zr Ge Ge Zr Ge Ge Zr Ge Ge Zr Ge Ge Zr", "substrate_atoms": 126, "positions_from_the_learned_potential_A": [[7.49, 0.22, 7.0], [3.93, 0.22, 7.0], [1.91, 9.26, 7.31], [3.98, 3.35, 7.45], [7.45, 3.35, 7.45], [1.91, 5.9, 8.16], [0.06, 9.56, 7.97], [3.75, 9.56, 7.97], [1.9, 1.53, 8.34], [5.72, 9.22, 7.84], [7.61, 1.73, 8.23], [3.83, 1.73, 8.23], [5.72, 4.84, 8.44], [3.55, 7.7, 8.79], [0.26, 7.7, 8.79], [5.71, 1.45, 8.8], [0.22, 10.49, 9.51], [3.59, 10.49, 9.51], [0.26, 5.18, 9.7], [3.55, 5.18, 9.7], [5.72, 6.85, 10.15], [3.57, 2.3, 10.2], [0.24, 2.3, 10.2], [5.72, 10.75, 10.77], [7.58, 7.1, 10.68], [3.86, 7.09, 10.68], [5.72, 3.94, 10.8], [1.91, 7.1, 10.97], [0.03, 3.92, 11.16], [3.78, 3.92, 11.16], [1.9, 0.52, 11.08], [4.2, 8.65, 11.72], [7.24, 8.65, 11.72], [1.91, 4.04, 11.73], [7.39, 5.79, 12.14], [4.05, 5.79, 12.14], [7.36, 0.27, 12.52], [4.08, 0.27, 12.52], [1.91, 9.58, 12.95], [4.19, 3.16, 12.96], [7.24, 3.16, 12.96], [1.91, 5.94, 13.53], [0.03, 9.44, 13.53], [3.78, 9.44, 13.53], [1.91, 1.62, 13.56], [5.72, 9.39, 13.92], [7.59, 1.57, 13.95], [3.84, 1.57, 13.95], [5.72, 5.07, 13.96], [3.43, 7.84, 14.52], [0.38, 7.84, 14.52], [5.72, 1.43, 14.53], [0.26, 10.74, 14.97], [3.55, 10.74, 14.97], [0.26, 5.24, 15.32], [3.55, 5.24, 15.32], [5.72, 6.93, 15.76], [3.43, 2.34, 15.76], [0.38, 2.34, 15.76], [5.72, 10.57, 16.33], [7.59, 7.07, 16.33], [3.84, 7.07, 16.33], [5.72, 3.89, 16.36], [1.91, 7.12, 16.73], [0.03, 3.93, 16.76], [3.78, 3.93, 16.76], [1.91, 0.44, 16.76], [4.19, 8.66, 17.33], [7.24, 8.66, 17.33], [1.91, 4.07, 17.34], [7.36, 5.77, 17.77], [4.08, 5.77, 17.77], [7.36, 0.27, 18.13], [4.08, 0.27, 18.13], [1.91, 9.58, 18.56], [4.19, 3.16, 18.57], [7.24, 3.16, 18.57], [1.91, 5.94, 19.14], [0.03, 9.44, 19.14], [3.78, 9.44, 19.14], [1.91, 1.62, 19.17], [5.72, 9.39, 19.53], [7.59, 1.57, 19.56], [3.84, 1.57, 19.56], [5.72, 5.07, 19.56], [3.43, 7.84, 20.13], [0.38, 7.84, 20.13], [5.72, 1.43, 20.14], [0.26, 10.74, 20.57], [3.55, 10.74, 20.57], [0.25, 5.24, 20.95], [3.56, 5.24, 20.95], [5.72, 6.93, 21.42], [3.43, 2.34, 21.41], [0.38, 2.34, 21.41], [5.72, 10.54, 21.92], [7.61, 7.08, 21.93], [3.83, 7.08, 21.93], [5.72, 3.96, 22.12], [1.91, 7.12, 22.33], [0.06, 3.93, 22.37], [3.75, 3.93, 22.37], [1.91, 0.32, 22.35], [4.13, 8.69, 22.92], [7.3, 8.68, 22.92], [1.9, 4.16, 22.96], [7.41, 5.83, 23.43], [4.02, 5.83, 23.43], [7.37, 0.24, 23.71], [4.06, 0.24, 23.72], [1.9, 9.48, 24.29], [4.09, 3.24, 24.23], [7.34, 3.24, 24.23], [1.91, 6.07, 24.81], [0.0, 9.33, 24.78], [3.81, 9.34, 24.78], [1.91, 1.57, 24.66], [5.72, 9.27, 24.97], [7.6, 1.54, 25.09], [3.84, 1.55, 25.1], [5.72, 5.02, 24.95], [3.54, 7.8, 25.87], [0.27, 7.8, 25.87], [5.72, 1.57, 25.53], [0.12, 10.73, 26.15], [3.69, 10.73, 26.15], [5.72, 0.18, 41.0], [3.81, 2.01, 40.95], [5.72, 2.01, 38.66], [3.81, 0.17, 38.12], [3.81, 2.01, 36.28], [5.72, 0.17, 35.53], [0.0, 0.17, 33.34], [5.72, 2.01, 33.33], [3.85, 2.03, 31.18], [5.72, 0.15, 30.38], [5.72, 2.0, 28.59], [0.12, 0.25, 28.16], [1.91, 0.18, 41.0], [0.0, 2.01, 40.95], [1.91, 2.01, 38.66], [0.0, 0.17, 38.12], [0.0, 2.01, 36.28], [1.91, 0.17, 35.53], [3.81, 0.17, 33.34], [1.91, 2.01, 33.33], [7.59, 2.03, 31.18], [1.91, 0.28, 30.33], [1.9, 2.15, 27.31], [3.7, 0.25, 28.16], [5.72, 3.85, 41.0], [3.81, 5.68, 40.95], [5.72, 5.68, 38.66], [3.81, 3.84, 38.12], [3.81, 5.68, 36.28], [5.72, 3.84, 35.53], [0.0, 3.84, 33.34], [5.72, 5.68, 33.33], [3.78, 5.68, 31.17], [5.72, 3.95, 30.28], [5.72, 5.59, 28.0], [0.06, 3.8, 28.21], [1.91, 3.85, 41.0], [0.0, 5.68, 40.95], [1.91, 5.68, 38.66], [0.0, 3.84, 38.12], [0.0, 5.68, 36.28], [1.91, 3.84, 35.53], [3.81, 3.84, 33.34], [1.91, 5.68, 33.33], [0.04, 5.68, 31.17], [1.91, 3.75, 30.27], [1.91, 5.67, 28.37], [3.75, 3.8, 28.21], [5.72, 7.52, 41.0], [3.81, 9.35, 40.95], [5.72, 9.34, 38.66], [3.81, 7.51, 38.12], [3.81, 9.34, 36.28], [5.72, 7.51, 35.53], [0.0, 7.51, 33.34], [5.72, 9.34, 33.33], [3.81, 9.33, 31.15], [5.72, 7.41, 30.17], [5.72, 9.37, 28.55], [0.01, 7.48, 27.94], [1.91, 7.52, 41.0], [0.0, 9.35, 40.95], [1.91, 9.34, 38.66], [0.0, 7.51, 38.12], [0.0, 9.34, 36.28], [1.91, 7.51, 35.53], [3.81, 7.51, 33.34], [1.91, 9.34, 33.33], [0.0, 9.33, 31.15], [1.91, 7.48, 30.34], [1.91, 9.32, 28.67], [3.8, 7.48, 27.93]], "relaxed_positions_A": [[7.49, 0.22, 7.0], [3.93, 0.22, 7.0], [1.91, 9.26, 7.31], [3.98, 3.35, 7.45], [7.45, 3.35, 7.45], [1.91, 5.9, 8.16], [0.06, 9.56, 7.97], [3.75, 9.56, 7.97], [1.9, 1.53, 8.34], [5.72, 9.22, 7.84], [7.61, 1.73, 8.23], [3.83, 1.73, 8.23], [5.72, 4.84, 8.44], [3.55, 7.7, 8.79], [0.26, 7.7, 8.79], [5.71, 1.45, 8.8], [0.22, 10.49, 9.51], [3.59, 10.49, 9.51], [0.26, 5.18, 9.7], [3.55, 5.18, 9.7], [5.72, 6.85, 10.15], [3.57, 2.3, 10.2], [0.24, 2.3, 10.2], [5.72, 10.75, 10.77], [7.58, 7.1, 10.68], [3.86, 7.09, 10.68], [5.72, 3.94, 10.8], [1.91, 7.1, 10.97], [0.03, 3.92, 11.16], [3.78, 3.92, 11.16], [1.9, 0.52, 11.08], [4.2, 8.65, 11.72], [7.24, 8.65, 11.72], [1.91, 4.04, 11.73], [7.39, 5.79, 12.14], [4.05, 5.79, 12.14], [7.36, 0.27, 12.52], [4.08, 0.27, 12.52], [1.91, 9.58, 12.95], [4.19, 3.16, 12.96], [7.24, 3.16, 12.96], [1.91, 5.94, 13.53], [0.03, 9.44, 13.53], [3.78, 9.44, 13.53], [1.91, 1.62, 13.56], [5.72, 9.39, 13.92], [7.59, 1.57, 13.95], [3.84, 1.57, 13.95], [5.72, 5.07, 13.96], [3.43, 7.84, 14.52], [0.38, 7.84, 14.52], [5.72, 1.43, 14.53], [0.26, 10.74, 14.97], [3.55, 10.74, 14.97], [0.26, 5.24, 15.32], [3.55, 5.24, 15.32], [5.72, 6.93, 15.76], [3.43, 2.34, 15.76], [0.38, 2.34, 15.76], [5.72, 10.57, 16.33], [7.59, 7.07, 16.33], [3.84, 7.07, 16.33], [5.72, 3.89, 16.36], [1.91, 7.12, 16.73], [0.03, 3.93, 16.76], [3.78, 3.93, 16.76], [1.91, 0.44, 16.76], [4.19, 8.66, 17.33], [7.24, 8.66, 17.33], [1.91, 4.07, 17.34], [7.36, 5.77, 17.77], [4.08, 5.77, 17.77], [7.36, 0.27, 18.13], [4.08, 0.27, 18.13], [1.91, 9.58, 18.56], [4.19, 3.16, 18.57], [7.24, 3.16, 18.57], [1.91, 5.94, 19.14], [0.03, 9.44, 19.14], [3.78, 9.44, 19.14], [1.91, 1.62, 19.17], [5.72, 9.39, 19.53], [7.59, 1.57, 19.56], [3.84, 1.57, 19.56], [5.72, 5.07, 19.56], [3.43, 7.84, 20.13], [0.38, 7.84, 20.13], [5.72, 1.43, 20.14], [0.26, 10.74, 20.57], [3.55, 10.74, 20.57], [0.25, 5.24, 20.92], [3.56, 5.24, 20.92], [5.72, 6.95, 21.39], [3.42, 2.34, 21.38], [0.39, 2.34, 21.38], [5.72, 10.52, 21.96], [7.6, 7.08, 21.95], [3.83, 7.08, 21.95], [5.72, 3.91, 22.04], [1.9, 7.11, 22.33], [0.06, 3.93, 22.35], [3.75, 3.93, 22.35], [1.91, 0.26, 22.37], [4.13, 8.66, 22.95], [7.31, 8.66, 22.95], [1.9, 4.16, 22.92], [7.39, 5.8, 23.4], [4.04, 5.8, 23.4], [7.36, 0.22, 23.72], [4.08, 0.22, 23.72], [1.9, 9.48, 24.29], [4.1, 3.25, 24.19], [7.33, 3.24, 24.19], [1.91, 6.03, 24.79], [0.0, 9.35, 24.83], [3.8, 9.35, 24.83], [1.91, 1.59, 24.51], [5.71, 9.27, 25.0], [7.66, 1.55, 25.06], [3.87, 1.55, 25.08], [5.72, 4.99, 24.97], [3.51, 7.82, 25.9], [0.3, 7.82, 25.9], [5.72, 1.65, 25.56], [0.14, 10.77, 26.15], [3.67, 10.77, 26.16], [5.72, 0.24, 41.1], [3.82, 2.07, 41.05], [5.72, 2.07, 38.76], [3.81, 0.23, 38.22], [3.82, 2.07, 36.38], [5.72, 0.23, 35.63], [0.01, 0.23, 33.44], [5.72, 2.07, 33.43], [3.87, 2.08, 31.27], [5.72, 0.19, 30.5], [5.73, 2.05, 28.8], [0.11, 0.29, 28.2], [1.91, 0.24, 41.1], [0.0, 2.07, 41.05], [1.91, 2.07, 38.76], [0.0, 0.23, 38.22], [0.01, 2.07, 36.38], [1.91, 0.23, 35.63], [3.82, 0.23, 33.44], [1.91, 2.07, 33.43], [7.58, 2.08, 31.27], [1.91, 0.36, 30.35], [1.92, 2.2, 27.26], [3.72, 0.29, 28.21], [5.72, 3.91, 41.1], [3.82, 5.74, 41.05], [5.72, 5.73, 38.76], [3.81, 3.9, 38.22], [3.82, 5.73, 36.38], [5.72, 3.9, 35.63], [0.01, 3.9, 33.44], [5.72, 5.73, 33.43], [3.78, 5.73, 31.25], [5.73, 3.99, 30.41], [5.72, 5.61, 27.95], [0.08, 3.81, 28.28], [1.91, 3.91, 41.1], [0.0, 5.74, 41.05], [1.91, 5.73, 38.76], [0.0, 3.9, 38.22], [0.01, 5.73, 36.38], [1.91, 3.9, 35.63], [3.82, 3.9, 33.44], [1.91, 5.73, 33.43], [0.05, 5.73, 31.25], [1.91, 3.81, 30.38], [1.91, 5.73, 28.61], [3.75, 3.82, 28.28], [5.72, 7.57, 41.1], [3.82, 9.41, 41.05], [5.72, 9.4, 38.76], [3.81, 7.57, 38.22], [3.82, 9.4, 36.38], [5.72, 7.57, 35.63], [0.01, 7.57, 33.44], [5.72, 9.4, 33.43], [3.81, 9.38, 31.22], [5.72, 7.49, 30.31], [5.72, 9.4, 28.63], [-0.01, 7.52, 27.99], [1.91, 7.57, 41.1], [0.0, 9.41, 41.05], [1.91, 9.4, 38.76], [0.0, 7.57, 38.22], [0.01, 9.4, 36.38], [1.91, 7.57, 35.63], [3.82, 7.57, 33.44], [1.91, 9.4, 33.43], [0.02, 9.38, 31.22], [1.91, 7.54, 30.45], [1.91, 9.37, 28.78], [3.83, 7.52, 27.99]], "largest_force_eV_per_A": 0.066}, "notes_on_the_results": {"warnings": ["The Fermi level has reached r²SCAN's own conduction band, whose carriers hold it back, so the barriers are less sure. The edges are read just behind the relaxed atoms.", "The joined cell has rearranged, moving an atom of Ge in ZrGe₂ by 1.5 Å, and another search could end elsewhere."]}, "run_times": ["structure search with the learned potential PET-MAD and D3 (198 atoms): 278 s on 16 vCPUs (AMD EPYC).", "r²SCAN+rVV10 potentials and edges of a bulk crystal in our DFT code (36 atoms): 10 s on 16 vCPUs (AMD EPYC).", "HSE06 band edges of a bulk crystal in our DFT code (36 atoms): 20 s on 60 vCPUs (AMD EPYC).", "r²SCAN+rVV10 relaxation of a slab in our DFT code, 7 runs (72 to 198 atoms): 69 to 924 s each on 16 vCPUs (AMD EPYC, Intel Xeon).", "r²SCAN+rVV10 single point of a slab in our DFT code, 3 runs (198 atoms): 262 to 377 s each on 60 vCPUs (AMD EPYC, Intel Xeon).", "r²SCAN+rVV10 single point of a slab in our DFT code, 4 runs (72 to 126 atoms): 145 to 154 s each on 16 vCPUs (AMD EPYC, Intel Xeon)."]}